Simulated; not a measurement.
{"series": "Reactions of Ru(CH3)Cp(CO)2 in the gas: exchange at Ru–CH3", "what_changes": "the other molecule", "about": "These values are gathered from the members' own records, and the series may have further members that aren't given here. A pair of members is compared in the methods that have both. The methods disagree on it if two put it in opposite orders, each by more than any stated margin, and it's otherwise too close to tell if one is within that margin. Signs are counted likewise. A percentage is null where the mean size is within the margin. Agreement between methods doesn't show that they're right.", "quantities": [{"quantity": "the reaction's enthalpy at 298 K, in kJ/mol", "methods_and_checks": ["Single points in def2-TZVPD in PySCF, on ωB97X-D3(BJ) structures (or in a few cases ωB97X-V's) that the learned potential OrbMol-v2 proposed, with harmonic thermal terms. Each is one reaction of free molecules in the gas, which was listed by rule, and the pair may react faster in another way. Against measurements on small molecules, ωB97M-V missed three of our five marks. Its reaction enthalpies are off by 7 kJ/mol on average (8%) in 27 cases with no transition metal, which passed, and by 20 (24%) in 14 with one, which missed. Its 16 rates of abstraction are off threefold on average, which passed. Its 12 other rates are off twentyfold, and their changes between like cases by 106%, which missed. The worst are its only two of transition metals: Ti(NMe2)4 with NH3 is ten million times too slow, for no known reason, and Fe(CO)4 with H2, which changes spin, 20,000 times too fast. Its 20 activation energies are off by 7 kJ/mol (42%), which missed. In that order CCSD(T), which lacks that Ti case, is off by 6%, 16%, elevenfold, eightfold and 21%. Four more cases have no calculated rate. Nearly all the rates are of silanes and germanes, and none is of Mo, W, Ru, Rh or Ir, nor of an exchange between centres, a silylation, an addition to an oxo or a transfer of O."], "members": [{"member": "Ru(CH3)Cp(CO)2 + AlCl3 → RuCpCl(CO)2 + Al(CH3)Cl2 (Cp is cyclopentadienyl, C5H5)", "ωB97M-V": 34.3, "PW6B95-D3(BJ)": 36.6, "PBE0-D3(BJ)": 40.1, "r²SCAN-D4": 47.0}, {"member": "Ru(CH3)Cp(CO)2 + AlH3 → RuHCp(CO)2 + AlH2(CH3) (Cp is cyclopentadienyl, C5H5)", "ωB97M-V": -74.0, "PW6B95-D3(BJ)": -71.5, "PBE0-D3(BJ)": -74.1, "r²SCAN-D4": -73.9}, {"member": "Ru(CH3)Cp(CO)2 + BH3 → RuHCp(CO)2 + BH2CH3 (Cp is cyclopentadienyl, C5H5)", "ωB97M-V": -85.7, "PW6B95-D3(BJ)": -84.3, "PBE0-D3(BJ)": -88.2, "r²SCAN-D4": -86.5}, {"member": "Ru(CH3)Cp(CO)2 + CH3CH2OH → Ru(CH3CH2O)Cp(CO)2 + CH4 (Cp is cyclopentadienyl, C5H5)", "note": "Its own record has doubts.", "ωB97M-V": 4.0, "PW6B95-D3(BJ)": -0.1, "PBE0-D3(BJ)": 7.9, "r²SCAN-D4": -9.2}, {"member": "Ru(CH3)Cp(CO)2 + CH3OH → Ru(CH3O)Cp(CO)2 + CH4 (Cp is cyclopentadienyl, C5H5)", "ωB97M-V": 5.7, "PW6B95-D3(BJ)": 1.3, "PBE0-D3(BJ)": 9.4, "r²SCAN-D4": -8.0}, {"member": "Ru(CH3)Cp(CO)2 + GeH4 → RuHCp(CO)2 + GeH3CH3 (Cp is cyclopentadienyl, C5H5)", "note": "Its own record has doubts.", "ωB97M-V": -56.4, "PW6B95-D3(BJ)": -54.0, "PBE0-D3(BJ)": -56.7, "r²SCAN-D4": -53.7}, {"member": "Ru(CH3)Cp(CO)2 + HBr → RuCpBr(CO)2 + CH4 (Cp is cyclopentadienyl, C5H5)", "ωB97M-V": -129.3, "PW6B95-D3(BJ)": -131.7, "PBE0-D3(BJ)": -124.5, "r²SCAN-D4": -120.5}, {"member": "Ru(CH3)Cp(CO)2 + HCOOH → Ru(HCOO)Cp(CO)2 + CH4 (Cp is cyclopentadienyl, C5H5)", "note": "Its own record has doubts.", "ωB97M-V": -61.3, "PW6B95-D3(BJ)": -61.9, "PBE0-D3(BJ)": -48.9, "r²SCAN-D4": -60.5}, {"member": "Ru(CH3)Cp(CO)2 + HCl → RuCpCl(CO)2 + CH4 (Cp is cyclopentadienyl, C5H5)", "note": "Its own record has doubts.", "ωB97M-V": -102.9, "PW6B95-D3(BJ)": -104.6, "PBE0-D3(BJ)": -96.4, "r²SCAN-D4": -96.0}, {"member": "Ru(CH3)Cp(CO)2 + HI → RuCpI(CO)2 + CH4 (Cp is cyclopentadienyl, C5H5)", "ωB97M-V": -150.4, "PW6B95-D3(BJ)": -154.8, "PBE0-D3(BJ)": -149.3, "r²SCAN-D4": -141.2}, {"member": "Ru(CH3)Cp(CO)2 + N2H4 → Ru(NH2NH)Cp(CO)2 + CH4 (Cp is cyclopentadienyl, C5H5)", "note": "Its own record has doubts.", "ωB97M-V": 7.4, "PW6B95-D3(BJ)": -0.9, "PBE0-D3(BJ)": 2.3, "r²SCAN-D4": -15.4}, {"member": "Ru(CH3)Cp(CO)2 + Si2H6 → Ru(SiH3)Cp(CO)2 + SiH3CH3 (Cp is cyclopentadienyl, C5H5)", "note": "Its own record has doubts.", "ωB97M-V": -130.9, "PW6B95-D3(BJ)": -124.6, "PBE0-D3(BJ)": -123.2, "r²SCAN-D4": -120.0}, {"member": "Ru(CH3)Cp(CO)2 + Si2H6 → RuHCp(CO)2 + CH3SiH2SiH3 (Cp is cyclopentadienyl, C5H5)", "note": "Its own record has doubts.", "ωB97M-V": -68.7, "PW6B95-D3(BJ)": -65.7, "PBE0-D3(BJ)": -69.2, "r²SCAN-D4": -66.8}, {"member": "Ru(CH3)Cp(CO)2 + SiH2Cl2 → RuCpCl(CO)2 + SiH2ClCH3 (Cp is cyclopentadienyl, C5H5)", "note": "Its own record has doubts.", "ωB97M-V": -15.8, "PW6B95-D3(BJ)": -13.5, "PBE0-D3(BJ)": -10.1, "r²SCAN-D4": -5.5}, {"member": "Ru(CH3)Cp(CO)2 + SiH3N(CH3)2 → Ru(N(CH3)2)Cp(CO)2 + SiH3CH3 (Cp is cyclopentadienyl, C5H5)", "ωB97M-V": 64.5, "PW6B95-D3(BJ)": 62.0, "PBE0-D3(BJ)": 62.1, "r²SCAN-D4": 52.2}, {"member": "Ru(CH3)Cp(CO)2 + SiH4 → Ru(SiH3)Cp(CO)2 + CH4 (Cp is cyclopentadienyl, C5H5)", "note": "Its own record has doubts.", "ωB97M-V": -129.3, "PW6B95-D3(BJ)": -132.3, "PBE0-D3(BJ)": -135.3, "r²SCAN-D4": -128.3}, {"member": "Ru(CH3)Cp(CO)2 + Zn(C2H5)2 → Ru(C2H5)Cp(CO)2 + Zn(C2H5)(CH3) (Cp is cyclopentadienyl, C5H5)", "note": "Its own record has doubts.", "ωB97M-V": -16.7, "PW6B95-D3(BJ)": -16.2, "PBE0-D3(BJ)": -15.7, "r²SCAN-D4": -17.1}], "agreement": {"margin": 4.0, "all methods": {"on_each_member's_sign": {"agree": 14, "disagree": 3}, "on_each_pair's_order": {"agree": 123, "disagree": 2, "too_close_to_tell": 11}}, "PW6B95-D3(BJ) against ωB97M-V": {"on_each_member's_sign": {"agree": 14, "disagree": 0, "too_close_to_tell": 3}, "on_each_pair's_order": {"agree": 128, "disagree": 0, "too_close_to_tell": 8}, "mean_difference": -0.629, "mean_absolute_difference_as_percent_of_the_mean_size": 4.6, "mean_absolute_difference_in_changes_between_members_as_percent_of_their_mean_size": 5.6}, "PBE0-D3(BJ) against ωB97M-V": {"on_each_member's_sign": {"agree": 15, "disagree": 0, "too_close_to_tell": 2}, "on_each_pair's_order": {"agree": 128, "disagree": 1, "too_close_to_tell": 7}, "mean_difference": 2.1, "mean_absolute_difference_as_percent_of_the_mean_size": 6.1, "mean_absolute_difference_in_changes_between_members_as_percent_of_their_mean_size": 7.5}, "r²SCAN-D4 against ωB97M-V": {"on_each_member's_sign": {"agree": 14, "disagree": 2, "too_close_to_tell": 1}, "on_each_pair's_order": {"agree": 125, "disagree": 1, "too_close_to_tell": 10}, "mean_difference": 0.124, "mean_absolute_difference_as_percent_of_the_mean_size": 11.3, "mean_absolute_difference_in_changes_between_members_as_percent_of_their_mean_size": 15.0}}}, {"quantity": "the enthalpy of the fastest path's highest saddle over the free reactants at 298 K, in kJ/mol", "methods_and_checks": ["Single points in def2-TZVPD in PySCF, on ωB97X-D3(BJ) structures (or in a few cases ωB97X-V's) that the learned potential OrbMol-v2 proposed, with harmonic thermal terms. Each is one reaction of free molecules in the gas, which was listed by rule, and the pair may react faster in another way. Against measurements on small molecules, ωB97M-V missed three of our five marks. Its reaction enthalpies are off by 7 kJ/mol on average (8%) in 27 cases with no transition metal, which passed, and by 20 (24%) in 14 with one, which missed. Its 16 rates of abstraction are off threefold on average, which passed. Its 12 other rates are off twentyfold, and their changes between like cases by 106%, which missed. The worst are its only two of transition metals: Ti(NMe2)4 with NH3 is ten million times too slow, for no known reason, and Fe(CO)4 with H2, which changes spin, 20,000 times too fast. Its 20 activation energies are off by 7 kJ/mol (42%), which missed. In that order CCSD(T), which lacks that Ti case, is off by 6%, 16%, elevenfold, eightfold and 21%. Four more cases have no calculated rate. Nearly all the rates are of silanes and germanes, and none is of Mo, W, Ru, Rh or Ir, nor of an exchange between centres, a silylation, an addition to an oxo or a transfer of O."], "members": [{"member": "Ru(CH3)Cp(CO)2 + AlCl3 → RuCpCl(CO)2 + Al(CH3)Cl2 (Cp is cyclopentadienyl, C5H5)", "ωB97M-V": 24.7, "PW6B95-D3(BJ)": 23.5, "PBE0-D3(BJ)": 36.1, "r²SCAN-D4": 43.6}, {"member": "Ru(CH3)Cp(CO)2 + AlH3 → RuHCp(CO)2 + AlH2(CH3) (Cp is cyclopentadienyl, C5H5)", "ωB97M-V": 78.7, "PW6B95-D3(BJ)": 67.4, "PBE0-D3(BJ)": 73.0, "r²SCAN-D4": 71.2}, {"member": "Ru(CH3)Cp(CO)2 + BH3 → RuHCp(CO)2 + BH2CH3 (Cp is cyclopentadienyl, C5H5)", "ωB97M-V": 74.7, "PW6B95-D3(BJ)": 68.0, "PBE0-D3(BJ)": 68.8, "r²SCAN-D4": 73.5}, {"member": "Ru(CH3)Cp(CO)2 + CH3CH2OH → Ru(CH3CH2O)Cp(CO)2 + CH4 (Cp is cyclopentadienyl, C5H5)", "note": "Its own record has doubts.", "ωB97M-V": 147.2, "PW6B95-D3(BJ)": 153.9, "PBE0-D3(BJ)": 138.4, "r²SCAN-D4": 138.5}, {"member": "Ru(CH3)Cp(CO)2 + CH3OH → Ru(CH3O)Cp(CO)2 + CH4 (Cp is cyclopentadienyl, C5H5)", "ωB97M-V": 152.2, "PW6B95-D3(BJ)": 158.3, "PBE0-D3(BJ)": 142.9, "r²SCAN-D4": 142.5}, {"member": "Ru(CH3)Cp(CO)2 + GeH4 → RuHCp(CO)2 + GeH3CH3 (Cp is cyclopentadienyl, C5H5)", "note": "Its own record has doubts.", "ωB97M-V": 194.3, "PW6B95-D3(BJ)": 186.3, "PBE0-D3(BJ)": 177.0, "r²SCAN-D4": 169.4}, {"member": "Ru(CH3)Cp(CO)2 + HBr → RuCpBr(CO)2 + CH4 (Cp is cyclopentadienyl, C5H5)", "ωB97M-V": 67.6, "PW6B95-D3(BJ)": 68.3, "PBE0-D3(BJ)": 61.0, "r²SCAN-D4": 62.7}, {"member": "Ru(CH3)Cp(CO)2 + HCOOH → Ru(HCOO)Cp(CO)2 + CH4 (Cp is cyclopentadienyl, C5H5)", "note": "Its own record has doubts.", "ωB97M-V": 102.9, "PW6B95-D3(BJ)": 107.5, "PBE0-D3(BJ)": 104.8, "r²SCAN-D4": 101.4}, {"member": "Ru(CH3)Cp(CO)2 + HCl → RuCpCl(CO)2 + CH4 (Cp is cyclopentadienyl, C5H5)", "note": "Its own record has doubts.", "ωB97M-V": 80.9, "PW6B95-D3(BJ)": 83.0, "PBE0-D3(BJ)": 78.0, "r²SCAN-D4": 78.2}, {"member": "Ru(CH3)Cp(CO)2 + HI → RuCpI(CO)2 + CH4 (Cp is cyclopentadienyl, C5H5)", "ωB97M-V": 67.0, "PW6B95-D3(BJ)": 65.1, "PBE0-D3(BJ)": 55.8, "r²SCAN-D4": 59.4}, {"member": "Ru(CH3)Cp(CO)2 + Si2H6 → Ru(SiH3)Cp(CO)2 + SiH3CH3 (Cp is cyclopentadienyl, C5H5)", "note": "Its own record has doubts.", "ωB97M-V": 147.4, "PW6B95-D3(BJ)": 134.1, "PBE0-D3(BJ)": 134.5, "r²SCAN-D4": 134.7}, {"member": "Ru(CH3)Cp(CO)2 + SiH2Cl2 → RuCpCl(CO)2 + SiH2ClCH3 (Cp is cyclopentadienyl, C5H5)", "note": "Its own record has doubts.", "ωB97M-V": 124.9, "PW6B95-D3(BJ)": 122.6, "PBE0-D3(BJ)": 131.8, "r²SCAN-D4": 137.4}, {"member": "Ru(CH3)Cp(CO)2 + SiH3N(CH3)2 → Ru(N(CH3)2)Cp(CO)2 + SiH3CH3 (Cp is cyclopentadienyl, C5H5)", "ωB97M-V": 242.0, "PW6B95-D3(BJ)": 237.0, "PBE0-D3(BJ)": 235.6, "r²SCAN-D4": 228.4}, {"member": "Ru(CH3)Cp(CO)2 + SiH4 → Ru(SiH3)Cp(CO)2 + CH4 (Cp is cyclopentadienyl, C5H5)", "note": "Its own record has doubts.", "ωB97M-V": 154.4, "PW6B95-D3(BJ)": 149.3, "PBE0-D3(BJ)": 136.4, "r²SCAN-D4": 131.2}], "agreement": {"margin": 4.0, "all methods": {"on_each_member's_sign": {"agree": 14, "disagree": 0}, "on_each_pair's_order": {"agree": 76, "disagree": 2, "too_close_to_tell": 13}}, "PW6B95-D3(BJ) against ωB97M-V": {"on_each_member's_sign": {"agree": 14, "disagree": 0}, "on_each_pair's_order": {"agree": 81, "disagree": 1, "too_close_to_tell": 9}, "mean_difference": -2.47, "mean_absolute_difference_as_percent_of_the_mean_size": 4.5, "mean_absolute_difference_in_changes_between_members_as_percent_of_their_mean_size": 10.9}, "PBE0-D3(BJ) against ωB97M-V": {"on_each_member's_sign": {"agree": 14, "disagree": 0}, "on_each_pair's_order": {"agree": 83, "disagree": 0, "too_close_to_tell": 8}, "mean_difference": -6.06, "mean_absolute_difference_as_percent_of_the_mean_size": 7.5, "mean_absolute_difference_in_changes_between_members_as_percent_of_their_mean_size": 14.2}, "r²SCAN-D4 against ωB97M-V": {"on_each_member's_sign": {"agree": 14, "disagree": 0}, "on_each_pair's_order": {"agree": 80, "disagree": 2, "too_close_to_tell": 9}, "mean_difference": -6.2, "mean_absolute_difference_as_percent_of_the_mean_size": 9.0, "mean_absolute_difference_in_changes_between_members_as_percent_of_their_mean_size": 19.6}}}]}